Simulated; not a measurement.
{"material": "P-6m2 MoC(10-10) on Fm-3m Li₂S(111)", "family": "metals on semiconductors and insulators", "design": {"substrate": "Li2S", "film": "MoC", "fit": 1}, "method": "One abrupt interface between two stoichiometric slabs in vacuum, at 0 K, with the film strained to the substrate. Indices are on the axes of each space group's standard setting. Each crystal was relaxed beforehand in r²SCAN+rVV10 in VASP. The learned potential PET-MAD ranked its faces and endings, and with D3 chose the arrangement, and but for magnetic metals and some other magnets set the film's thinning and inner displacements and each slab's far face, which DFT holds as they are. r²SCAN+rVV10 in our DFT code (PAW, 480 eV, dipole correction) relaxed up to 6 Å on each side of the interface, and the same atoms of each slab alone, for up to three pairs of endings. The values are those of the pair with the highest work of separation less the cost of its two cuts, which is the potential's less what the bare slabs gain in DFT. Band edges are those of the unstrained bulk crystals in HSE06, plus any spin–orbit shift from r²SCAN in VASP, lined up by the atoms' potentials in each slab's middle, and followed to the interface along any field there.", "check_against_measurements": {"summary": "The barriers were compared with published measurements on 249 pairs, whatever face was measured and with a pair's two barriers related by its measured gap, and were 0.45 eV off for electrons and 0.53 for holes (root mean square), with the largest misses on wide gaps. Their differences between two substrates under one metal beat predicting none, though for electrons only narrowly without the gaps of over 5 eV, but those between two metals on one substrate didn't: they were 0.44 eV off against 0.38, though 70% of those measured at 0.2 eV or more had the right sign. The works were compared with those of 62 pairs, mostly from liquid drops on ceramics or glass and then raised by 28% (the median by which the solid metals' calculated surface energies exceed their liquids' measured surface tensions), and were 0.76 J/m² too high on average, most of all on nitrides, SiC and diamond, and their differences were worse than predicting none (1.04 against 0.54 J/m²). The dipole is unchecked. Where two metals' barriers were calculated to differ by 0.65 eV or more, the measured difference was typically a third of that, so a ranking of metals is the calculation's, and may not hold in real contacts. The 25 electron barriers that were calculated at 0.6 eV or less, with 1.5 eV or more for holes, were 0.5 eV too low on average. About a fifth of the library was added after this comparison: most of its magnets, ordered alloys and semimetals, every crystal of over 24 atoms, and those with Pr, Nd or a noble gas. Eleven electron barriers with those metals, seven of them Cr's, were then 0.77 eV off, or 0.43 without Cr on BN, which was 2.2 eV too low. Three more were stopped unfinished.", "properties": {"electron barrier": {"bar": "missed, with an error in a change of substrate of 0.63 eV, against a bar of 0.40 and 1.31 for predicting no change", "least_change_taken_as_resolved": "0.65 eV"}, "hole barrier": {"bar": "missed, with an error in a change of substrate of 0.80 eV, against a bar of 0.40 and 1.71 for predicting no change", "least_change_taken_as_resolved": "0.8 eV"}}, "failed": {"a barrier's change between two metals on one substrate": "an error of 0.44 eV, against a bar of 0.40 and 0.38 for predicting no change", "work of separation": "an error in a change of 1.04 J/m², against a bar of 0.45 and 0.54 for predicting no change"}}, "known_limit": "Against measurements of liquid metals on crystals with a gap, this method's works of separation did worse than predicting no change. They are those of ideal, clean faces, and can be many times the measured ones, above all on diamond, SiC and nitrides. Our DFT code often warns that a k-mesh, which is shifted off Γ, lacks the crystal's symmetry. For 107 bulk crystals with that warning, the HSE06 gaps were within 0.1 eV of VASP's. Its effect on the slabs is untested.", "warnings": ["Nothing tests how far the two crystals would react in time, or whether this interface could be grown. Other faces, endings or oxygen contents can give very different values."], "substrate": {"formula": "Li2S", "space_group": "Fm-3m", "lattice_lengths_A": [5.66, 5.66, 5.66], "face": "(111)", "cells_in_the_ending": 1, "outer_planes_before_relaxing": "Li, S at 0.8 Å, Li at 1.6 Å", "on_the_relaxed_bare_face": "each element's outermost atom lies at a depth of 0.0 Å for Li and 0.7 Å for S", "hse06_gap_eV": 4.32, "r2scan_rvv10_gap_without_spin_orbit_coupling_eV": 3.8, "spin_orbit_coupling_included": false, "bare_ionisation_energy_eV": 5.18, "bare_electron_affinity_eV": 0.85}, "film": {"formula": "MoC", "space_group": "P-6m2", "lattice_lengths_A": [2.909, 2.909, 2.82], "face": "(10-10)", "cells_in_the_ending": 1, "outer_planes_before_relaxing": "C, Mo at 0.8 Å, C at 2.5 Å", "on_the_relaxed_bare_face": "each element's outermost atom lies at a depth of 0.0 Å for C and 0.6 Å for Mo", "note": "The lattice lengths are the unstrained crystal's, and the bare levels the strained film's.", "bare_work_function_eV": 5.35}, "fit": "5 cells of MoC(10-10) on 3 of Li₂S(111), with [1-213] along [10-1], in 41.6 Å² and 104 atoms; the film is strained by +3.3% and −1.7% in the plane and −0.5% along its normal", "values": {"electron_barrier_eV": 3.46, "hole_barrier_eV": 0.86, "work_of_separation_J_per_m2": 0.49, "shortest_distance_across_A": 2.46, "interface_dipole_eV": 1.03}, "standard_errors": {}, "definitions": {"electron_barrier_eV": "The substrate's conduction edge less the Fermi level.", "hole_barrier_eV": "The Fermi level less the substrate's valence edge.", "work_of_separation_J_per_m2": "The energy to part the interface into two relaxed slabs, with the film still strained.", "shortest_distance_across_A": "The shortest distance between an atom of the substrate and one of the film.", "interface_dipole_eV": "How far joining raises the film's levels against the substrate's, from where a common vacuum level puts them."}, "search": ["the learned potential PET-MAD, with D3's dispersion, relaxed 32 placings, and has a work of separation of 0.85 J/m² for this one", "Li₂S ends, before relaxing and in one cell of its face, in Li, S at 0.8 Å, Li at 1.6 Å", "MoC ends, before relaxing and in one cell of its face, in C, Mo at 0.8 Å, C at 2.5 Å"], "other_endings": [], "bonding": "shortest distance across 2.46 Å (C–Li, the film's atom first); contacts within 1.17 times their covalent radii and 0.7 Å of both atoms' shortest: Mo–Li 9.6 per nm² at 3.09–3.20 Å", "structure": {"cell_A": [[4.002, 0.0, 0.0], [-2.001, 10.398, 0.0], [0.0, 0.0, 44.8]], "symbols": "Li S Li Li S Li Li S Li Li S Li Li S Li Li S Li Li S Li Li S Li Li S Li Li S Li Li S Li Li S Li Li S Li Li S Li Li S Li Li S Li Li S Li Li S Li Mo C Mo C Mo C Mo C Mo C Mo C Mo C Mo C Mo C Mo C Mo C Mo C Mo C Mo C Mo C Mo C Mo C Mo C Mo C Mo C Mo C Mo C Mo C Mo C Mo C", "substrate_atoms": 54, "positions_from_the_learned_potential_A": [[0.0, 0.0, 7.07], [2.0, 1.16, 7.73], [0.0, 2.31, 8.57], [2.0, 1.15, 10.18], [0.0, 2.31, 11.01], [4.0, -0.0, 11.81], [0.0, 2.31, 13.45], [4.0, -0.0, 14.26], [2.0, 1.16, 15.08], [4.0, -0.0, 16.71], [2.0, 1.16, 17.53], [0.0, 2.31, 18.35], [2.0, 1.16, 19.98], [-0.0, 2.31, 20.76], [0.01, 0.0, 21.62], [-0.0, 2.31, 23.28], [0.02, 0.0, 24.02], [2.0, 1.16, 25.0], [2.0, 3.47, 7.07], [0.0, 4.62, 7.73], [2.0, 5.78, 8.57], [0.0, 4.62, 10.18], [2.0, 5.78, 11.01], [2.0, 3.47, 11.81], [2.0, 5.78, 13.45], [2.0, 3.47, 14.26], [-0.0, 4.62, 15.08], [2.0, 3.47, 16.71], [0.0, 4.62, 17.53], [2.0, 5.78, 18.35], [0.0, 4.62, 19.98], [2.0, 5.78, 20.76], [2.0, 3.46, 21.62], [1.98, 5.77, 23.26], [1.98, 3.48, 24.02], [-0.06, 4.66, 24.97], [0.0, 6.93, 7.07], [2.0, 8.09, 7.73], [0.0, 9.24, 8.57], [2.0, 8.09, 10.18], [0.0, 9.24, 11.01], [-0.0, 6.93, 11.81], [0.0, 9.24, 13.45], [-0.0, 6.93, 14.26], [2.0, 8.09, 15.08], [-0.0, 6.93, 16.71], [2.0, 8.09, 17.53], [0.0, 9.24, 18.35], [2.0, 8.09, 19.98], [0.0, 9.24, 20.76], [-0.01, 6.93, 21.61], [0.01, 9.25, 23.28], [-0.01, 6.93, 23.99], [2.03, 8.06, 24.97], [3.02, 2.18, 37.73], [3.02, 4.26, 37.06], [2.01, 3.23, 35.32], [2.01, 5.3, 34.48], [3.01, 2.19, 32.81], [3.01, 4.26, 31.97], [2.02, 3.22, 30.31], [2.02, 5.3, 29.52], [1.02, 4.26, 27.8], [3.03, 4.27, 27.23], [-0.98, 6.34, 37.73], [-0.99, 8.42, 37.06], [2.01, 7.39, 35.32], [2.01, 9.46, 34.48], [-0.99, 6.35, 32.81], [-0.99, 8.42, 31.97], [2.01, 7.38, 30.31], [2.0, 9.46, 29.52], [1.01, 8.42, 27.8], [-1.01, 8.42, 27.23], [1.02, 4.26, 37.73], [1.01, 6.34, 37.06], [0.01, 5.31, 35.32], [0.01, 7.38, 34.48], [1.01, 4.27, 32.81], [1.01, 6.34, 31.97], [0.01, 5.3, 30.31], [0.01, 7.38, 29.52], [-0.99, 6.34, 27.77], [1.01, 6.33, 27.25], [1.02, 0.11, 37.73], [1.01, 2.18, 37.06], [0.01, 1.15, 35.32], [0.01, 3.22, 34.48], [1.01, 0.11, 32.81], [1.01, 2.18, 31.97], [0.01, 1.15, 30.31], [0.01, 3.22, 29.52], [3.01, 2.19, 27.8], [1.01, 2.17, 27.24], [1.02, 8.42, 37.73], [3.02, 0.1, 37.06], [0.01, 9.46, 35.32], [2.01, 1.14, 34.48], [1.01, 8.42, 32.81], [3.01, 0.1, 31.97], [0.0, 9.46, 30.31], [2.0, 1.14, 29.53], [1.01, 0.1, 27.78], [2.99, 0.1, 27.25]], "relaxed_positions_A": [[0.0, 0.0, 7.07], [2.0, 1.16, 7.73], [0.0, 2.31, 8.57], [2.0, 1.15, 10.18], [0.0, 2.31, 11.01], [4.0, 0.0, 11.81], [0.0, 2.31, 13.45], [4.0, 0.0, 14.26], [2.0, 1.16, 15.08], [4.0, 0.0, 16.71], [2.0, 1.16, 17.53], [0.0, 2.31, 18.35], [2.0, 1.16, 19.98], [-0.0, 2.31, 20.8], [0.01, 0.0, 21.63], [-0.02, 2.31, 23.27], [0.02, 0.0, 24.1], [2.0, 1.16, 24.93], [2.0, 3.47, 7.07], [0.0, 4.62, 7.73], [2.0, 5.78, 8.57], [0.0, 4.62, 10.18], [2.0, 5.78, 11.01], [2.0, 3.47, 11.81], [2.0, 5.78, 13.45], [2.0, 3.47, 14.26], [0.0, 4.62, 15.08], [2.0, 3.47, 16.71], [0.0, 4.62, 17.53], [2.0, 5.78, 18.35], [0.0, 4.62, 19.98], [2.0, 5.78, 20.8], [1.99, 3.47, 21.62], [2.0, 5.77, 23.26], [1.97, 3.47, 24.08], [-0.06, 4.62, 24.9], [0.0, 6.93, 7.07], [2.0, 8.09, 7.73], [0.0, 9.24, 8.57], [2.0, 8.09, 10.18], [0.0, 9.24, 11.01], [0.0, 6.93, 11.81], [0.0, 9.24, 13.45], [0.0, 6.93, 14.26], [2.0, 8.09, 15.08], [0.0, 6.93, 16.71], [2.0, 8.09, 17.53], [0.0, 9.24, 18.35], [2.0, 8.09, 19.98], [0.0, 9.24, 20.81], [0.0, 6.93, 21.62], [0.03, 9.24, 23.28], [0.02, 6.93, 24.08], [2.08, 8.07, 24.9], [3.01, 2.19, 37.73], [3.01, 4.26, 37.06], [2.0, 3.23, 35.32], [2.0, 5.3, 34.48], [3.0, 2.19, 32.81], [3.0, 4.26, 31.97], [2.01, 3.22, 30.31], [2.01, 5.31, 29.48], [1.0, 4.26, 27.79], [3.04, 4.27, 27.18], [-0.99, 6.34, 37.73], [-1.0, 8.42, 37.06], [2.0, 7.39, 35.32], [2.0, 9.46, 34.48], [-1.0, 6.35, 32.81], [-1.0, 8.42, 31.97], [2.0, 7.38, 30.3], [1.99, 9.45, 29.49], [1.0, 8.43, 27.78], [-1.03, 8.42, 27.17], [1.01, 4.26, 37.73], [1.01, 6.34, 37.06], [0.0, 5.31, 35.32], [0.0, 7.38, 34.48], [1.0, 4.27, 32.81], [1.0, 6.34, 31.97], [0.01, 5.3, 30.3], [0.0, 7.38, 29.48], [-1.01, 6.34, 27.77], [1.01, 6.34, 27.2], [1.01, 0.11, 37.73], [1.01, 2.18, 37.06], [0.0, 1.15, 35.32], [0.0, 3.22, 34.48], [1.0, 0.11, 32.81], [1.0, 2.18, 31.97], [-0.0, 1.15, 30.31], [0.01, 3.23, 29.49], [3.01, 2.18, 27.79], [1.01, 2.18, 27.2], [1.01, 8.42, 37.73], [3.01, 0.1, 37.06], [0.0, 9.46, 35.32], [2.0, 1.14, 34.48], [1.0, 8.42, 32.81], [3.0, 0.1, 31.97], [-0.0, 9.47, 30.31], [2.0, 1.14, 29.49], [1.01, 0.11, 27.78], [2.98, 0.12, 27.19]], "largest_force_eV_per_A": 0.017}, "run_times": ["structure search with the learned potential PET-MAD and D3 (104 atoms): 155 s on 16 vCPUs (AMD EPYC).", "r²SCAN+rVV10 potentials and edges of a bulk crystal in our DFT code (3 atoms): 6 s on 16 vCPUs (AMD EPYC).", "HSE06 band edges of a bulk crystal in our DFT code (3 atoms): 5 s on 16 vCPUs (AMD EPYC).", "r²SCAN+rVV10 relaxation of a slab in our DFT code, 3 runs (50 to 104 atoms): 24 to 167 s each on 16 vCPUs (AMD EPYC, Intel Xeon).", "r²SCAN+rVV10 single point of a slab in our DFT code, 3 runs (50 to 104 atoms): 48 to 143 s each on 16 vCPUs (AMD EPYC, Intel Xeon)."]}